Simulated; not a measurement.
{"formula": "Ra2I3Br", "space_group": "C2/m", "property": "Bader charges", "method": {"name": "r²SCAN+rVV10, with Bader's analysis of the density", "program": "our DFT code", "known_error": "In our tests on over 100 crystals, our DFT code's and VASP's mean charges of an element differed by 0.01 e in the median, and by about 0.3 e at most, in perchlorates, where our DFT code's match a calculation with all the electrons."}, "notes": ["A Bader charge is not an oxidation state: in a salt it's usually smaller, and in an alloy it also counts how the atoms share the space.", "Our own script averages the atoms' charges, and gives any maximum of the density on a bond between two like atoms of a non-metal or metalloid to those atoms.", "The values leave out spin–orbit coupling.", "The remaining notes are on the crystal's structure and ground state.", "Nearly all the compounds of Ra from which the hull is built are copies of like elements' compounds, so a missing competing phase is likelier than usual.", "The gap of a halide in r²SCAN+rVV10 is typically 25 to 35% too narrow, by our tests.", "With spin–orbit coupling a gap in r²SCAN+rVV10 is usually too narrow, so it needn't be nearer the real one than the gap without."], "caution": "The crystal's structure or ground state is in some doubt; see the notes after the results.", "structure": {"cell": {"a": 19.439, "b": 5.852, "c": 10.158, "beta": 100.11}, "sites": [["Ra", "4i", 0.1165, 0, 0.3827], ["Ra", "4i", 0.3755, 0, 0.1327], ["I", "4i", 0.1841, 0, 0.0617], ["I", "4i", 0.3106, 0, 0.4371], ["I", "4i", 0.4395, 0, 0.8112], ["Br", "4i", 0.0628, 0, 0.6849]], "relaxed_in": "r²SCAN+rVV10", "starting_structure": "a guess, made by putting other elements into another crystal's structure, with its cell estimated from like compounds, by learned potentials and a fit to DFT's volumes"}, "values": {"mean_charges_e": {"Ra": 1.58, "I": -0.78, "Br": -0.83}, "mean_basin_volumes_Å3": {"Ra": 33.4, "I": 52.5, "Br": 43.3}}, "ground_state": {"method": "r²SCAN+rVV10", "program": "our DFT code", "energy_above_hull_meV_per_atom": 65, "magnetic_order": "none"}, "notes_on_the_results": {"notes": ["The basins leave out 6% of the cell, where the density is under 0.001 electrons per bohr³.", "The remaining notes are on the crystal's structure and ground state.", "The crystal's relaxation moved far from the starting structure."]}, "run_times": {"this_property": ["Our DFT code, r²SCAN+rVV10 single point with Bader charges (12 atoms, 80 k-points): 43 s on 16 vCPUs (Intel Xeon)."]}}